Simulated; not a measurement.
{"formula": "Sr2Ti4O9F2", "space_group": "C2/m", "property": "effective masses", "method": {"name": "r²SCAN without spin–orbit coupling or phonons, as the bare bands' conductivity masses, averaged over each edge's carriers at 300 K", "program": "The DFT code and BoltzTraP2 26.3.1", "known_error": "We have no test on bands as narrow as its holes', whose masses depend strongly on the functional, and whose real carriers often hop as small polarons, while in our tests the electrons' masses of 12 semiconductors were 8% off HSE06's."}, "notes": ["A carrier's mass is the harmonic mean over directions.", "The distance to the next band is the least at one k-point, among the states within 0.1 eV of the edge.", "Coordinates of k are in the reciprocal axes of the conventional cell.", "The remaining notes are on the crystal's structure and ground state.", "In a wide-gap oxide of Ti, V, Nb, Ta, Mo or W, the gap in r²SCAN is typically 0 to 15% below the measured edge of absorption, by our tests."], "structure": {"cell": {"a": 14.772, "b": 3.815, "c": 10.285, "beta": 133.86}, "sites": [["Sr", "4i", 0.4175, 0, 0.1476], ["Ti", "4i", 0.1168, 0, 0.544], ["Ti", "4i", 0.1624, 0, 0.2296], ["O", "2a", 0, 0, 0], ["O", "4i", 0.0639, 0, 0.6643], ["O", "4i", 0.1117, 0, 0.3421], ["O", "4i", 0.3042, 0, 0.7608], ["O", "4i", 0.3529, 0, 0.4364], ["F", "4i", 0.2084, 0, 0.0576]], "relaxed_in": "r²SCAN", "starting_structure": "a guess, made by putting other elements into another crystal's structure, and relaxing or resizing it with learned potentials"}, "values": {"electron_mass_mₑ": 2.6, "electron_masses_by_direction_mₑ": {"along b": 1.1, "at 8° from c": 7.3, "at 8° from the normal to the bc plane": 8.9}, "electron_density_of_states_mass_mₑ": 3.3, "effective_density_of_conduction_states_at_300_K_per_cm3": 1.5e+20, "conduction_bottom_at": "zone-boundary point k = (1, 0, −0.5)", "distance_to_the_next_conduction_band_eV": 0.19, "hole_mass_mₑ": 4.0, "hole_masses_by_direction_mₑ": {"at 5° from c": 2.2, "along b": 6.3, "at 5° from the normal to the bc plane": 7.2}, "hole_density_of_states_mass_mₑ": 6.7, "effective_density_of_valence_states_at_300_K_per_cm3": 4.3e+20, "valence_top_at": "near k = (0, 0.4, 0.5)", "distance_to_the_next_valence_band_eV": 0.02}, "ground_state": {"method": "r²SCAN", "program": "dft", "energy_above_hull_meV_per_atom": 2, "magnetic_order": "none"}, "run_times": {"this_property": ["r²SCAN single point with band energies, 5 runs (17 atoms, 48 k-points): from 10 s (bands at 88 k-points) to 16 s (bands at 320 k-points) on 16 vCPUs (AMD EPYC), summing to 61 s.", "r²SCAN single point with band energies (17 atoms, 48 k-points, bands at 1 k-point): 11 s on 4 vCPUs (AMD EPYC).", "BoltzTraP2, band interpolation and Boltzmann transport (17 atoms, 6 bands, 597 irreducible k-points): 8 s on 4 vCPUs (AMD EPYC).", "Together these used 18 vCPU-minutes."]}}